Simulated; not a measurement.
{"formula": "TaWMn4", "space_group": "P-3m1", "property": "altermagnetism and spin splitting", "method": {"name": "r²SCAN", "program": "dft", "known_error": "Its classing of a given order agreed with a second analysis for all 137 antiferromagnets in our tests, so it is as sure as the calculated order and structure."}, "notes": ["The values leave out spin–orbit coupling.", "The remaining notes are on the crystal's structure and ground state.", "A non-collinear magnetic order, of which none was calculated, may be lower.", "r²SCAN can give a metal moments that are too large, or that the real one lacks, and can choose the wrong order."], "caution": "The crystal's structure or ground state is in some doubt; see the notes after the results.", "values": {"is_altermagnet": false, "largest_spin_moment_within_a_sphere_μB": 2.74}, "structure": {"cell": {"a": 4.923, "c": 7.877}, "sites": [["Ta", "2d", "1/3", "2/3", 0.0749], ["W", "2d", "1/3", "2/3", 0.4356], ["Mn", "1a", 0, 0, 0], ["Mn", "1b", 0, 0, 0.5], ["Mn", "6i", 0.1726, 0.8274, 0.7476]], "relaxed_in": "r²SCAN", "starting_structure": "a guess, made by putting other elements into another crystal's structure, and relaxing or resizing it with learned potentials"}, "ground_state": {"method": "r²SCAN", "program": "dft", "energy_above_hull_meV_per_atom": 59, "magnetic_order": "antiferromagnetic"}, "notes_on_the_results": {"notes": ["In the calculated order, spins are opposed in 2/3 of the Mn3–Mn3 pairs at 2.37 Å and in all of the Mn2–Mn3 pairs at 2.44 Å. An element's sites are numbered as they come in the structure. The real crystal's pattern can be another.", "It isn't an altermagnet, since a translation takes one spin's atoms to the other's, which makes the two spins' bands the same at every k-point. None of the orders that were searched is one.", "The remaining notes are on the crystal's structure and ground state.", "In its magnetic order, a distortion strains the crystal by up to 0.8% and shifts atoms by up to 0.06 Å, which is averaged out in the structure that is given."]}}